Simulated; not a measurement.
{"material": "One layer of GaSe-type AlTe on one polar layer of α-In₂Se₃, in both of its polarities", "series": ["One layer of a semiconductor on one of α-In₂Se₃: the semiconductor, and with it the polar layer's strain changes", "One layer of GaSe-type AlTe on one polar layer: the polar layer, and with it that layer's strain changes"], "method": "Plane-wave PAW DFT in VASP, with static nuclei and a dipole correction, for a free-standing stack. It's relaxed in r²SCAN+rVV10 at 380 eV and 12×12 k-points, and again in each of rev-vdW-DF2 and optB86b-vdW, on that method's own lattice. The cell has 1×1 of the semiconductor, on its own lattice, over 1×1 of the polar layer, which is strained to fit it. Their lattices are 0° apart. HSE06-D3(BJ) gives single points on the r²SCAN+rVV10 structures, at 350 eV and 6×6 k-points. Levels are generalised Kohn–Sham ones, on the mesh and the lines of symmetry, or for HSE06 on its mesh and at the main method's edges and valleys. Spin–orbit coupling is left out unless it's named, and starts with spin were tried in r²SCAN+rVV10. Each layer's type of structure is assumed, and it may never have been made in that form. In each polarity, every registry in which the layers share a threefold axis was roughly relaxed in rev-vdW-DF2, with the semiconductor as it is and turned by 60°, and all methods take the lowest. No lower symmetry was tried. Where the gap is small in rev-vdW-DF2, rev-vdW-DF2 with spin–orbit coupling and optB86b-vdW, the levels, the step and any moved electrons are from a single point with a smearing of 0.01 eV, in place of 0.05. The FFT grids are set by hand, so that compared runs share them, and VASP warns wherever one is under its accurate size.", "definitions": "The binding energy is against the layers alone on the same lattice, per area of one interface, and a spacing is between the facing planes of atoms. The potential's step is the electrostatic potential in the vacuum above less that below, and so is positive where the dipole points up. An electron's vacuum level is that much higher below than above. The polarisation is the dipole per area, which is ε₀ times the step. The moved electrons are those that cross the middle of a gap as the layers are put together. A layer's edge is its highest filled or lowest empty state that lies mostly on its atoms, and is null if under 70% of that state does, if it may be a nearly free state, if the filled and empty bands cross, or if none was among the calculated bands.", "known_errors": ["These junctions weren't checked against measurements. The polar layer's strain moves its band edges, and a real junction would have a moiré in its place.", "These methods' gaps, HSE06's included, are usually under a free layer's quasiparticle gap, so they can close the gap, and move charge across it, where a real junction wouldn't."], "layers_from_the_bottom": [{"layer": "α-In₂Se₃", "structure": "of α-In₂Se₃'s type", "r²SCAN+rVV10": {"own_lattice_constant_A": 4.028, "strain_percent": 1.23, "size_of_its_own_step_V": 1.339}}, {"layer": "GaSe-type AlTe", "structure": "of GaSe's type", "r²SCAN+rVV10": {"own_lattice_constant_A": 4.077, "strain_percent": 0.0, "size_of_its_own_step_V": 0.0}}], "polarities": {"its dipole towards the semiconductor, which lies on its fourfold side": {"spacing_A": {"r²SCAN+rVV10": 3.3}, "potential's_step_V": {"r²SCAN+rVV10": 1.44, "HSE06-D3(BJ)": 1.453}, "electrons_moved_up_to_the_semiconductor_1e12_per_cm2": {"r²SCAN+rVV10": [-2.59]}, "gap_eV": {"r²SCAN+rVV10": 1.285, "HSE06": 1.641}, "valence_and_conduction_edges_against_the_vacuum_above_eV": {"r²SCAN+rVV10": [-5.334, -4.049], "HSE06": [-5.572, -3.931]}, "their_places": {"r²SCAN+rVV10": ["0.33 of the way from Γ to M, with 100% and 0% on the layers from the bottom", "Γ, with 88% and 12% on the layers from the bottom"], "HSE06": ["0.33 of the way from Γ to M, with 100% and 0% on the layers from the bottom", "Γ, with 90% and 10% on the layers from the bottom"]}, "alignment": {"r²SCAN+rVV10": "straddling, with the valence edge on the polar layer and the conduction edge on the polar layer", "HSE06": "straddling, with the valence edge on the polar layer and the conduction edge on the polar layer"}, "semiconductor's_valence_and_conduction_edges_over_the_polar_layer's_eV": {"r²SCAN+rVV10": [null, null], "HSE06": [null, null]}, "semiconductor's_edges_against_the_vacuum_below_the_polar_layer_eV": {"r²SCAN+rVV10": [null, null], "HSE06": [null, null]}}, "its dipole away from the semiconductor, which lies on its sixfold side": {"spacing_A": {"r²SCAN+rVV10": 3.24}, "potential's_step_V": {"r²SCAN+rVV10": -1.001, "HSE06-D3(BJ)": -1.131}, "electrons_moved_up_to_the_semiconductor_1e12_per_cm2": {"r²SCAN+rVV10": [-7.7]}, "gap_eV": {"r²SCAN+rVV10": 0.303, "HSE06": 0.509}, "valence_and_conduction_edges_against_the_vacuum_above_eV": {"r²SCAN+rVV10": [-5.448, -5.145], "HSE06": [-5.684, -5.175]}, "their_places": {"r²SCAN+rVV10": ["0.27 of the way from Γ to K, with 12% and 88% on the layers from the bottom", "Γ, with 80% and 20% on the layers from the bottom"], "HSE06": ["0.27 of the way from Γ to K, with 11% and 89% on the layers from the bottom", "Γ, with 88% and 12% on the layers from the bottom"]}, "alignment": {"r²SCAN+rVV10": "staggered, with the valence edge on the semiconductor and the conduction edge on the polar layer", "HSE06": "staggered, with the valence edge on the semiconductor and the conduction edge on the polar layer"}, "semiconductor's_valence_and_conduction_edges_over_the_polar_layer's_eV": {"r²SCAN+rVV10": [null, 1.668], "HSE06": [1.176, 1.817]}, "semiconductor's_edges_against_the_vacuum_below_the_polar_layer_eV": {"r²SCAN+rVV10": [-4.447, -2.476], "HSE06": [-4.553, -2.227]}}}, "changes_as_the_dipole_turns_towards_the_semiconductor": {"energy_meV_per_A2": {"r²SCAN+rVV10": 1.26, "HSE06-D3(BJ)": 1.79}, "methods_agree_on_the_lower_polarity": "yes", "potential's_step_V": {"r²SCAN+rVV10": 2.44, "HSE06-D3(BJ)": 2.584}, "mean_electrostatic_potential_at_the_semiconductor's_atoms_over_the_polar_layer's_V": {"r²SCAN+rVV10": 1.138, "HSE06": 1.233}}, "r²SCAN+rVV10_structure_with_the_dipole_towards_the_semiconductor": {"cell_A": [[3.5312, -2.0387, 0.0], [3.5312, 2.0387, 0.0], [0.0, 0.0, 29.0]], "fractional_positions": {"Se": "0.3333 0.3333 0.2402; 0.6667 0.6667 0.3424; 0.3333 0.3333 0.4709", "In": "0.0000 0.0000 0.2847; 0.6667 0.6667 0.4290", "Te": "0.0000 0.0000 0.5848; 0.0000 0.0000 0.7606", "Al": "0.6667 0.6667 0.6285; 0.6667 0.6667 0.7168"}}, "run_times": ["r²SCAN+rVV10 relaxation in VASP, 5 runs (4 to 5 atoms): 115 to 264 s each on 8 vCPUs (AMD EPYC, Intel Xeon).", "rev-vdW-DF2 relaxation in VASP, 17 runs (4 to 9 atoms): 79 to 279 s each on 8 vCPUs (AMD EPYC, Intel Xeon).", "r²SCAN+rVV10 relaxation in VASP, 2 runs (9 atoms): 309 to 535 s each on 16 vCPUs (AMD EPYC).", "r²SCAN+rVV10 single point and bands in VASP, 2 runs (9 atoms): 188 to 203 s each on 16 vCPUs (AMD EPYC).", "r²SCAN+rVV10 single points in VASP (4 atoms): 170 s on 8 vCPUs (AMD EPYC).", "rev-vdW-DF2 single point and bands in VASP, 3 runs (9 atoms): 111 to 157 s each on 16 vCPUs (AMD EPYC).", "rev-vdW-DF2 single point and bands with spin–orbit coupling in VASP, 3 runs (9 atoms): 294 to 406 s each on 32 vCPUs (AMD EPYC).", "rev-vdW-DF2 single points in VASP (4 atoms): 64 s on 8 vCPUs (AMD EPYC).", "optB86b-vdW relaxation in VASP, 5 runs (4 to 9 atoms): 98 to 238 s each on 8 vCPUs (AMD EPYC, Intel Xeon).", "optB86b-vdW single point and bands in VASP, 3 runs (9 atoms): 100 to 112 s each on 16 vCPUs (AMD EPYC).", "optB86b-vdW single points in VASP (4 atoms): 84 s on 8 vCPUs (AMD EPYC).", "r²SCAN+rVV10 single points with spin in VASP, 2 runs (9 atoms): 591 to 661 s each on 16 vCPUs (AMD EPYC).", "r²SCAN+rVV10 single points of the layers, together and alone, in VASP, 2 runs (9 atoms): 306 to 337 s each on 16 vCPUs (AMD EPYC).", "HSE06-D3(BJ) single point in VASP, 2 runs (9 atoms): 254 to 433 s each on 32 vCPUs (AMD EPYC, Intel Xeon)."]}